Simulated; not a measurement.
{"formula": "Ru3B", "space_group": "Cmcm", "property": "Bader charges", "method": {"name": "r²SCAN, with Bader's analysis of the density", "program": "our DFT code", "known_error": "In our tests on over 100 crystals, our DFT code's and VASP's mean charges of an element differed by 0.01 e in the median, and by about 0.3 e at most, in perchlorates, where our DFT code's match a calculation with all the electrons."}, "notes": ["A Bader charge is not an oxidation state: in a salt it's usually smaller, and in an alloy it also counts how the atoms share the space.", "Our own script averages the atoms' charges, and gives any maximum of the density on a bond between two like atoms of a non-metal or metalloid to those atoms.", "Electrons between the atoms, as in an electride, count as an atom's unless the density has a maximum there."], "structure": {"cell": {"a": 2.798, "b": 9.012, "c": 7.385}, "sites": [["Ru", "4c", 0, 0.0816, 0.25], ["Ru", "8f", 0, 0.3676, 0.067], ["B", "4c", 0, 0.7645, 0.25]], "relaxed_in": "r²SCAN", "starting_structure": "a guess, made by putting other elements into another crystal's structure, and relaxing or resizing it with learned potentials"}, "values": {"mean_charges_e": {"Ru": 0.03, "B": -0.08}, "mean_basin_volumes_Å3": {"Ru": 13.4, "B": 6.4}}, "ground_state": {"method": "r²SCAN", "program": "our DFT code", "energy_above_hull_meV_per_atom": 58, "magnetic_order": "none"}, "run_times": {"this_property": ["Our DFT code, r²SCAN single point with Bader charges (8 atoms, 960 k-points): 35 s on 4 vCPUs (AMD EPYC)."]}}